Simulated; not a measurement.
{"what": "One Kr atom of 25 eV hits Si(100)-(2×1), with one F on each dimer atom, along the normal, as an ion from a plasma would", "aimed_at": "a point 0.1 Å from the highest Si atom", "series": "Other records change one of the energy, the projectile, the angle, the aim and the surface.", "method": "Born–Oppenheimer dynamics on r²SCAN forces from plane-wave PAW DFT in VASP, at a cutoff of 400 eV, with the PAW files Si_GW, H_GW, F_GW_new and Kr_GW, the Γ point, Gaussian smearing of 0.08 eV and no dipole correction. Our script moved the atoms by velocity Verlet, with a varying time step. The slab was relaxed in r²SCAN, to forces of 0.02 eV/Å, and starts at rest, with no thermal or zero-point motion. The Kr arrives as a neutral atom with 25 eV far from the surface, and stands for an ion that has been neutralised on its way in. The atoms at the slab's back are on weak springs, with friction and a mass of at least 16 daltons, so that they take up the shock as a deep solid would. Atoms over 6.1 Å to the side of the first contact have a weaker friction, which takes up what would have spread sideways, unless the projectile has touched them or they're off their sites. Spin-polarised states are tried as atoms come loose. They're also tried every 70 steps while a bond is broken. If a trial's state is lower, and the atom or group that gains the moment is loose, that gets the difference back as motion, having been pulled back by too high a state. Otherwise the difference is lost. Whatever comes clear of the slab is taken out of the cell, and its energy is corrected for the rest of its way by calculating it and the slab apart. The run ends 60 fs after the last atom had 1 eV or was on its way out, or at a limit of time or steps. It goes on for up to 510 fs after the hardest collision while a halogen, or a projectile heavier than He, is driven in and most of the energy is potential, since it may then rebound. If a bond has changed, an atom other than H is over 2 Å from its place, or the slab has gained or lost an atom, it's then relaxed with its back held, which is a sudden quench.", "surface": "The slab was cut from the bulk crystal, with 7 atomic layers and an H-capped back. The lowest 2 layers and their H are held. For this impact it was repeated sideways, to 2 times the area and thickened by 2.7 Å of its crystal. The cell is Si₁₄₄F₁₆H₃₂, over 236 Å², and 13.2 Å thick. Here only 64 atoms count as its back, and the rest are free.", "known_errors": "This is one trajectory, and no yield or mean. The first collision changes smoothly with the aim and the energy, but what leaves and what damage stays can change wholly with a shift of a few tenths of an Å, as a real surface's vibrations would bring. The surface is undamaged, where one under a plasma is soon disordered. The electrons stay in their ground state, so an ion's neutralisation energy and any heating of the electrons are left out. Along the part of its path that lies no more than 1 Å outside the slab, Lindhard and Scharff's formula puts the projectile's loss to them at 0.7 eV (3% of its energy), which is only a rough guide for so slow an atom. The usual cells' sizes and frictions were tested with the learned potential NEP89 and a ZBL repulsion, on 780 impacts of Ar at 25 to 75 eV on 13 surfaces, against cells of about 800 to 1,500 atoms, which for the amorphous ones were wider but no deeper. The projectile's fate was the same in 97%, and the energy that it kept differed by a mean 0.4% of the impact's. Where either cell lost an atom off its top, both lost as many in about 70%. The counts of broken bonds differed by 28% of their mean. This sort of impact hasn't been checked against measurements.", "depths": "Depths count down from the host's top, which is the highest atom of its own elements in the slab at rest, outside any loose molecule, and are negative above that. Bonds are judged by distance.", "first_atoms_near_the_line_of_flight_in_r²SCAN": [{"atom": "F", "depth_Å": -1.51, "off_the_line_by_Å": 0.59, "bonded_to": "1 Si", "its_shortest_bond_Å": 1.61, "Bader_charge_e": -0.84}, {"atom": "Si", "depth_Å": 0.0, "off_the_line_by_Å": 0.1, "bonded_to": "3 Si and 1 F", "its_shortest_bond_Å": 1.61, "Bader_charge_e": 0.87}, {"atom": "Si", "depth_Å": 1.2, "off_the_line_by_Å": 1.95, "bonded_to": "4 Si", "its_shortest_bond_Å": 2.35}, {"atom": "Si", "depth_Å": 4.0, "off_the_line_by_Å": 1.18, "bonded_to": "4 Si", "its_shortest_bond_Å": 2.34}], "outcome_in_r²SCAN": "The Kr is reflected, and keeps 1.23 eV (4.9% of its energy). Nothing else leaves within 597 fs. Once relaxed, atoms of the slab that have moved by over 1 Å: 2 Si and 1 F (the deepest began level with the host's top). The furthest move is 7.55 Å. Bonds between its remaining atoms that are broken: 2 Si–Si and 1 Si–F. New ones: 2 Si–F and 1 Si–Si (1.76 to 2.68 Å).", "the_trajectory_in_r²SCAN": {"fs": 597, "steps": 237, "the_projectile's_greatest_depth_Å": -0.06, "its_closest_approaches_Å": {"F": 1.8, "Si": 2.23}, "falls_to_a_lower_electronic_state": ["0.10 eV at 104 fs"], "what_came_clear": [{"what": "Kr", "through": "the top", "clear_after_fs": 537, "kinetic_energy_far_away_eV": 1.23, "degrees_from_the_normal": 16, "turned_by_degrees": 164, "cost_of_the_rest_of_its_way_when_taken_out_eV": 0.01}], "greatest_kinetic_energy_of_one_of_the_slab's_atoms_eV": {"Si": {"in_the_trajectory": 4.36, "from_a_head-on_collision_of_two_free_atoms": 18.8}, "F": {"in_the_trajectory": 10.74, "from_a_head-on_collision_of_two_free_atoms": 15.07}}, "where_the_energy_is_at_the_end_eV": {"the_motion_of_all_that_left": 1.23, "the_motion_of_all_that_stayed": 4.23, "potential_energy": 10.15, "taken_up_by_friction": 9.55, "lost_in_changes_of_electronic_state": 0.1, "lost_by_the_total's_error": -0.27}, "some_steps": {"columns": ["fs", "the projectile's depth, Å", "its kinetic energy, eV", "its nearest atom, Å", "the slab's kinetic energy, eV", "the potential energy, eV"], "rows": [[1.3, -4.82, 25.01, "F 3.36", 0.0, -0.01], [9.8, -4.17, 24.87, "F 2.72", 0.0, 0.13], [18.5, -3.52, 23.35, "F 2.13", 0.1, 1.54], [27.9, -2.88, 16.3, "F 1.80", 3.07, 5.66], [40.4, -2.23, 10.24, "F 2.37", 12.09, 2.61], [54.2, -1.61, 8.36, "Si 2.36", 11.75, 4.83], [69.9, -1.01, 4.83, "Si 2.23", 11.5, 8.59], [180.5, -0.18, 0.16, "Si 3.08", 5.23, 17.82], [303.5, -1.65, 1.2, "Si 3.69", 5.96, 13.9], [411.5, -3.39, 1.25, "F 3.25", 5.36, 12.6], [519.5, -5.16, 1.25, "F 3.60", 4.47, 11.35], [561.5, null, null, null, 4.46, 10.54]]}}, "the_hardest_collision": {"about": "The step with the greatest force on the projectile, before anything had left. Its potential energy counts from the slab at rest and the projectile far away, and is a single point in each method on r²SCAN's structures. ", "fs": 27.9, "depth_Å": -2.88, "nearest_atom": "F", "distance_Å": 1.8, "r²SCAN_force_eV_per_Å": 17.2, "the_projectile's_kinetic_energy_eV": 16.3, "potential_energy_eV": {"r²SCAN": 5.66, "r²SCAN+rVV10": 5.54, "PBEsol": 5.35, "RPBE": 6.02}, "the_methods'_spread": "0.67 eV, which is 3% of the impact's energy"}, "afterwards": {"about": "The slab was relaxed in r²SCAN to forces of 0.06 eV/Å, which can leave a few tenths of an eV of strain. The lasting energy is that of this slab, and of each atom or group that was taken out, relaxed and at rest, over the untouched slab's and the free projectile's. The other methods' are single points on r²SCAN's structures. One k-point couples the damage to its periodic images, so each method's value includes +0.41 eV, by which a shifted 2×2 mesh changes r²SCAN's on the same structures.", "lasting_energy_eV (negative is downhill)": {"r²SCAN": 6.6, "r²SCAN+rVV10": 6.52, "PBEsol": 5.69, "RPBE": 6.21}, "methods_on_its_sign": "they agree", "starting_places_with_no_like_atom_within_1_Å": "2 Si and 1 F", "the_furthest_moves_of_over_1_Å": ["F from -0.48 0.35 1.51 to -3.73 3.86 -4.32", "Si from -0.09 -0.03 0.00 to -0.52 0.40 -1.67", "Si from 1.62 -1.74 0.00 to 2.46 -2.59 0.27"]}, "starting_structure": {"about": "36 atoms at and beneath the first contact, relaxed in r²SCAN. All places are in Cartesian Å, with x and y from the aim, and z from the host's top. The line of flight crosses x = y = 0 at z = 0.00.", "cell": [[10.872, 10.872, 0.0], [-10.872, 10.872, 0.0], [0.0, 0.0, 27.2]], "r²SCAN_gap_on_these_k-points_eV": 1.16, "atoms": ["F 1.99 -2.12 1.52", "F 4.71 0.59 1.52", "F -3.45 3.31 1.52", "F -0.73 -4.84 1.52", "F -0.48 0.35 1.51", "F 2.24 3.06 1.51", "F -3.20 -2.37 1.51", "Si -0.09 -0.03 0.00", "Si 1.62 -1.74 0.00", "Si 2.62 2.68 0.00", "Si -2.81 -2.75 0.00", "Si 4.33 0.97 0.00", "Si -1.10 -4.46 0.00", "Si -3.82 3.69 0.00", "Si 3.42 -0.83 -1.19", "Si -2.01 4.60 -1.19", "Si -4.73 1.88 -1.19", "Si 0.82 1.77 -1.20", "Si -1.90 -0.95 -1.20", "Si 0.71 -3.55 -1.20", "Si 3.54 4.49 -1.20", "Si -4.62 -3.66 -1.20", "Si -0.60 3.19 -2.46", "Si -3.31 0.47 -2.46", "Si 4.84 -2.25 -2.46", "Si 2.12 -4.97 -2.46", "Si 2.12 0.47 -2.67", "Si -0.59 -2.25 -2.67", "Si -1.95 1.83 -3.85", "Si 0.77 4.54 -3.85", "Si -4.67 -0.89 -3.85", "Si 0.77 -0.89 -4.00", "Si 3.48 1.83 -4.00", "Si -1.95 -3.61 -4.00", "Si -0.62 0.49 -5.28", "Si 2.15 -2.28 -5.28"]}, "run_times": ["r²SCAN relaxation in VASP (192 atoms): 1,748 s on 32 vCPUs (AMD EPYC).", "single points of a free atom or molecule in VASP, in several spin states (r²SCAN) (1 atoms): 33 s on 16 vCPUs (AMD EPYC).", "a leg of a r²SCAN trajectory in VASP, 5 runs (193 atoms): 4,400 to 7,486 s each on 32 vCPUs (AMD EPYC).", "single points in VASP (r²SCAN, r²SCAN+rVV10, PBEsol, RPBE), 3 runs (192 to 193 atoms): 485 to 603 s each on 32 vCPUs (AMD EPYC, Intel Xeon).", "single points of a free atom or molecule in VASP, in several spin states (r²SCAN, r²SCAN+rVV10, PBEsol, RPBE) (1 atoms): 46 s on 16 vCPUs (AMD EPYC).", "r²SCAN relaxation in VASP, after an impact (192 atoms): 3,432 s on 32 vCPUs (Intel Xeon).", "single point in VASP (r²SCAN), 2 runs (192 atoms): 693 to 1,005 s each on 32 vCPUs (AMD EPYC).", "r²SCAN single point in VASP, with Bader's charges by critic2 (192 atoms): 302 s on 32 vCPUs (Intel Xeon)."]}